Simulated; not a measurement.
{"film": "amorphous In–Al–Zn oxide (In:Al:Zn = 3:1:2)", "defect": "one H in an oxygen vacancy", "series": "Single H atoms in oxygen vacancies in amorphous In–Al–Zn oxide (In:Al:Zn = 3:1:2), from site to site", "method": "Plane-wave PAW DFT in our DFT code, at the one k-point (¼, ¼, ¼) and at the film's own fixed lattice. r²SCAN found the structures, with the middle of a smooth cutoff at 330 eV in the searches and then at 540 eV. HSE06, DD-PBE0 and HISS are single points at those structures, at 510 eV. DD-PBE0 has 1/ε∞ = 0.274 of exact exchange, by the film's calculated ε∞, and HISS is a double range-separated hybrid. An even number of electrons was relaxed without spin, and then tested for a lower magnetic state in r²SCAN, but in the hybrids only at saddles with a narrow gap. \"HSE06, relaxed\" is no single point, but has each structure converged again in HSE06. At each charge DFT relaxed starting structures about the site, and for a full shell that stayed there a learned potential proposed more. The lowest form at the site was taken, which needn't be the lowest in the cell. Where hops were searched, it then settled, step by step, into any lower minimum that it reaches with its electrons kept, either over less than 0.2 eV or, if that minimum is no hop away, by a way no higher than its lowest hop. Values are for the settled form unless they say otherwise. Only forms with the H on metal were searched, and a hydroxyl beside trapped electrons may lie lower, as one did by 1.1 eV in r²SCAN in a cell of amorphous SnO₂. Further electrons count as the defect's if a metal within 4.2 Å of the H has a good share of them, so their trap may be a new bond beside it. Some starts at −1 moved metals, an O or the H by 1 to 3 Å to make room for one, and how fast such a form arises is unknown. The learned potential followed up only the first round of those starts, and only where that gave a new or lower form. A hop moves an O or H by over 1.5 Å to another site, or changes what an H is bonded to. It keeps any trapped electrons at every minimum and saddle on its way, and in r²SCAN has a barrier back of at least 0.15 eV. Its barrier is r²SCAN's highest saddle over the start, with no zero-point energy or correction for images. Where it has several, those within 0.1 eV of that one were tested too, and some lower ones, as where its prefactor is large. Its rate adds the waiting time over any of them that lengthens the wait by a quarter or more in some method. An untested one may still be the slowest. A rate is along that one way, and counts no time in any minimum but the start. A hop's end may fall further. A single hop may be undone, so these aren't the activation energies of diffusion. Climbing-image nudged elastic bands (NEBs) ran towards the likeliest neighbouring minima. A saddle was sought at each hump, and any that converged was relaxed down both sides, until saddles, or NEBs with no hump, joined the two ends, or a few rounds had run. The lowest hops found are given, with each sort of end in turn. Rates are from harmonic transition-state theory with quantum modes and no thermal expansion, times Skodje and Truhlar's tunnelling factor for a parabolic barrier. A prefactor is one saddle's rate divided by exp(−barrier/kT), so it includes the zero-point energy, which the barrier leaves out. Every method's rate has r²SCAN's prefactor, in which any other mode within 15 cm⁻¹ of zero counts as 15. The modes are the whole cell's, at the lower cutoff. Structures and charges are r²SCAN's. A metal counts as bonded to O and to H within 2.65 and 2.45 Å for In, 2.35 and 2.2 Å for Al and 2.5 and 2.25 Å for Zn. A bond to O is broken or made if it passes that by 0.15 Å on both sides. Coordinates are in Å from the O, the vacant site, the H or the middle of two H.", "film's_making": "The film is modelled by 6 cubic and periodic cells of 154 atoms, with no surface and no hydrogen of their own. They're fully oxidised (In at +3, Al at +3, Zn at +2), so no cation dopes them, and they have no carriers. A learned potential cooled each from a melt, at 30 K/ps from 1,900 to 700 K, at no pressure. Its cations began mixed at random, and cells so small can't show whether they would separate. r²SCAN relaxed the cells to zero pressure, though a cube keeps a shear stress, mostly of 1 to 2 GPa, and aged them: it put a vacancy (neutral, and +2) or a proton at each O, or a hydride beside each metal atom, relaxed, undid that and relaxed again, and kept forms that were over 0.04 eV lower with no O–O or metal–metal bond. A wider search can still find lower ones. A sputtered or ALD film isn't made so, and its structure may differ.", "known_errors": "A random sample of defects was repeated, across some tens of amorphous oxides of In or Sn with various other cations. At the same structures, 55 r²SCAN barriers differed in VASP by 0.04 eV (root mean square; 5% of their mean). Against the RPA at the same structures, 227 barriers differed by 14% of their mean in r²SCAN, 8% in HSE06, 7% in DD-PBE0 and 18% in HISS (root mean squares). On average r²SCAN's were 7% lower, and HISS's 7% higher. The following tests are of the same methods in amorphous In–Ga–Zn oxides, and not in this film. At 34 sites r²SCAN's search was repeated with twice the effort and another seed. Of their 50 lowest barriers, 37 stayed within 0.05 eV. The rest moved by a median of 24%, and three several-fold, mostly as the defect began in another form. At the full cutoff and with opposite finite differences, 12 hops' r²SCAN prefactors moved by 0.08 of a decade (root mean square; 20%), but the harmonic approximation itself wasn't tested. Converged again in cells eight times as large, in r²SCAN at the lower cutoff, 61 barriers moved by 0.10 eV (root mean square; 12% of their mean), and most where the defect rearranges the film widely. Nine more had saddles whose filled level lay over r²SCAN's conduction edge or within 0.3 eV of it, and at least four of those ionised. Even with their electrons kept at the defect, the nine fell by 25% on average (17% in HSE06 at those structures), and two by over 75%.", "lab_check": "Nothing that this method gives for defects in this film has been checked against measurements. Against six measured amorphous oxides with Sn or Mg, HSE06's gaps were on average 31% too narrow, and HISS's and DD-PBE0's 12 and 15% off (root mean squares). What follows is of the same method in oxides of In, Ga and Zn alone. We found no measured barrier or rate that is known to be this defect's, so these values are unchecked. Models of films' anneals and transistors' drift that were built on like calculations have missed their tests against measurements.", "cell": {"atoms": "In33 Al11 Zn22 O88", "side_Å": 12.48, "film's_density_g/cm³": 5.88}, "site": "cell 1, site 139 (In3Zn), an O that was chosen at random, apart from its cell's others, but its defect then led to a lower form of the cell, in which it needn't be a typical one", "charges": [{"charge": "+1", "start": {"vacant_O_site_in_the_perfect_film": {"its_metals_(and_how_many_O_each_has)": "Zn at 2.07 Å (4 O), In at 2.10 Å (5 O), In at 2.23 Å (6 O), In at 2.23 Å (6 O)", "Bader_charge_e": -1.27, "electron's_potential_energy_over_the_mean_at_O_eV": -0.22}, "hydrogen_is": "H on metal", "hydrogen": [{"nearest_O_Å": 2.544, "its_metals": "In at 1.73 Å (4 O), In at 2.04 Å (5 O)", "Bader_charge_e": -0.41}]}, "search": "36 relaxations at neighbouring places, 26 NEBs and 31 saddles", "hops": [{"hop": "from H on metal to a hydroxyl", "saddles_on_the_way": 1, "H_moves_Å": [1.44], "film's_change": {"furthest_move": "O by 0.72 Å", "move_over_0.5_Å": "1 O", "bonds_broken": "1 Zn–O"}, "saddle": {"its_unstable_mode_moves_most": "H", "hydrogen": [{"nearest_O_Å": 1.36, "next_O_Å": 2.61, "between_those_O_Å": 2.7, "nearest_O's_metals": "Al at 1.81 Å (4 O), In at 2.16 Å (6 O), In at 2.21 Å (5 O)", "its_metals": "In at 1.96 Å (4 O), In at 2.33 Å (5 O)", "Bader_charge_e": 0.08}], "atoms_within_3.5_Å_of_the_moving_H_xyz": "H 0.00 0.00 0.00; O -0.76 -0.14 1.12; In 1.06 0.17 -1.65; In 0.49 -1.98 1.14; Al 0.13 0.57 2.53; O -0.97 -2.40 -0.35; In -2.55 -0.81 0.11; O 1.68 -0.25 2.09; O 2.30 1.79 -0.58; Zn -1.50 2.44 0.86; O -0.20 1.55 -2.72; O -2.89 1.39 0.03; Zn 2.78 1.25 1.13; O -0.15 2.27 2.32; O -2.57 -0.49 -2.00; O 0.97 -1.98 -2.64", "imaginary_wavenumber_cm⁻¹": 1162}, "end": {"hydrogen_is": "a hydroxyl", "hydrogen": [{"nearest_O_Å": 0.994, "next_O_Å": 2.67, "between_those_O_Å": 2.65, "nearest_O's_metals": "Al at 1.85 Å (4 O), In at 2.25 Å (6 O), In at 2.34 Å (5 O)", "Bader_charge_e": 0.5}], "trapped_electrons": {"of_the_highest_filled_level": "In with 4 O has 25% (and gains 0.81 e)"}}, "end_over_the_start_eV": {"r²SCAN": 0.48, "HSE06": 0.5, "DD-PBE0": 0.55, "HISS": 0.77, "HSE06, relaxed": 0.5}, "barrier_eV": {"r²SCAN": 0.87, "HSE06": 0.96, "DD-PBE0": 1.0, "HISS": 1.2, "HSE06, relaxed": 0.97}, "barrier's_range_across_methods": {"eV": 0.33, "percent_of_their_mean": 33}, "zero-point_change_eV": -0.08, "rates": {"100 °C": {"prefactor_THz": 270.0, "log10_of_the_rate_per_second": {"r²SCAN": 2.7, "HSE06": 1.5, "DD-PBE0": 0.9, "HISS": -1.8, "HSE06, relaxed": 1.4}, "range_in_decades": 4.4, "H's_rate_over_D's": 3.2}, "250 °C": {"prefactor_THz": 100.0, "log10_of_the_rate_per_second": {"r²SCAN": 5.6, "HSE06": 4.8, "DD-PBE0": 4.4, "HISS": 2.5, "HSE06, relaxed": 4.7}, "range_in_decades": 3.2, "H's_rate_over_D's": 2.1}, "400 °C": {"prefactor_THz": 67.0, "log10_of_the_rate_per_second": {"r²SCAN": 7.3, "HSE06": 6.7, "DD-PBE0": 6.3, "HISS": 4.8, "HSE06, relaxed": 6.6}, "range_in_decades": 2.5, "H's_rate_over_D's": 1.8}}}, {"hop": "from H on metal to a hydroxyl", "saddles_on_the_way": 1, "H_moves_Å": [2.41], "film's_change": {"furthest_move": "In by 1.04 Å", "move_over_0.5_Å": "2 In and 2 O", "bonds_broken": "4 In–O", "bonds_made": "3 In–O"}, "saddle": {"its_unstable_mode_moves_most": "H", "hydrogen": [{"nearest_O_Å": 1.335, "next_O_Å": 2.45, "between_those_O_Å": 2.94, "nearest_O's_metals": "In at 2.18 Å (6 O), In at 2.20 Å (5 O), In at 2.27 Å (6 O), In at 2.38 Å (6 O)", "its_metals": "In at 1.93 Å (4 O), In at 2.24 Å (5 O)", "Bader_charge_e": 0.06}], "atoms_within_3.5_Å_of_the_moving_H_xyz": "H 0.00 0.00 0.00; O -0.78 -1.05 0.29; In 1.09 1.28 -0.95; In 0.58 -0.81 2.01; O 1.05 -0.92 -2.01; In -1.35 -1.06 -1.82; In -2.48 0.35 0.85; O -1.07 0.63 2.42; O -2.54 0.64 -1.28; O 1.95 -2.06 1.15; In 2.39 -2.08 -0.87; O -0.20 2.70 -1.95; O 1.62 0.93 2.80", "imaginary_wavenumber_cm⁻¹": 1166}, "end": {"hydrogen_is": "a hydroxyl", "hydrogen": [{"nearest_O_Å": 0.986, "next_O_Å": 1.84, "between_those_O_Å": 2.79, "nearest_O's_metals": "In at 2.18 Å (6 O), In at 2.21 Å (5 O), In at 2.34 Å (6 O)", "Bader_charge_e": 0.61}], "trapped_electrons": {"of_the_highest_filled_level": "In with 4 O has 27% (and gains 0.74 e), In with 5 O has 10% (and gains 0.25 e)", "closest_of_those_metals": "In–In at 3.10 Å, against 3.64 in the perfect film"}}, "end_over_the_start_eV": {"r²SCAN": 0.1, "HSE06": 0.12, "DD-PBE0": 0.16, "HISS": 0.41, "HSE06, relaxed": 0.11}, "barrier_eV": {"r²SCAN": 0.94, "HSE06": 0.97, "DD-PBE0": 1.01, "HISS": 1.19, "HSE06, relaxed": 0.96}, "barrier's_range_across_methods": {"eV": 0.25, "percent_of_their_mean": 25}, "zero-point_change_eV": -0.07, "rates": {"100 °C": {"prefactor_THz": 220.0, "log10_of_the_rate_per_second": {"r²SCAN": 1.6, "HSE06": 1.3, "DD-PBE0": 0.7, "HISS": -1.8, "HSE06, relaxed": 1.3}, "range_in_decades": 3.4, "H's_rate_over_D's": 3.3}, "250 °C": {"prefactor_THz": 80.0, "log10_of_the_rate_per_second": {"r²SCAN": 4.8, "HSE06": 4.6, "DD-PBE0": 4.2, "HISS": 2.4, "HSE06, relaxed": 4.6}, "range_in_decades": 2.4, "H's_rate_over_D's": 2.1}, "400 °C": {"prefactor_THz": 53.0, "log10_of_the_rate_per_second": {"r²SCAN": 6.7, "HSE06": 6.5, "DD-PBE0": 6.2, "HISS": 4.8, "HSE06, relaxed": 6.5}, "range_in_decades": 1.9, "H's_rate_over_D's": 1.8}}}, {"hop": "H moves among the metals", "saddles_on_the_way": 1, "H_moves_Å": [3.83], "film's_change": {"furthest_move": "O by 0.72 Å", "move_over_0.5_Å": "2 O", "bonds_broken": "2 In–O and 2 Zn–O", "bonds_made": "1 In–O and 3 Zn–O"}, "saddle": {"its_unstable_mode_moves_most": "H", "hydrogen": [{"nearest_O_Å": 2.229, "its_metals": "In at 1.91 Å (4 O), In at 1.92 Å (5 O)", "Bader_charge_e": -0.43}], "atoms_within_3.5_Å_of_the_moving_H_xyz": "H 0.00 0.00 0.00; In 1.41 0.30 1.26; In -0.48 1.44 -1.19; O -0.51 -1.87 -1.11; O 0.57 2.15 0.63; O 1.45 -1.80 0.72; In -1.11 -2.03 0.85; Al 1.23 -2.03 -1.08; O -2.26 -0.29 1.41; O -2.42 1.90 -0.54; O -1.74 0.24 -2.62; O 3.15 0.51 0.13; O 0.99 1.68 -2.58; O 2.05 -1.11 -2.35; Zn -2.60 1.80 1.36", "imaginary_wavenumber_cm⁻¹": 108}, "end": {"hydrogen_is": "H on metal", "hydrogen": [{"nearest_O_Å": 2.417, "its_metals": "In at 1.85 Å (5 O), In at 1.96 Å (4 O)", "Bader_charge_e": -0.49}]}, "end_over_the_start_eV": {"r²SCAN": 1.45, "HSE06": 1.31, "DD-PBE0": 1.31, "HISS": 1.25, "HSE06, relaxed": 1.28}, "barrier_eV": {"r²SCAN": 1.81, "HSE06": 1.72, "DD-PBE0": 1.72, "HISS": 1.7, "HSE06, relaxed": 1.7}, "barrier's_range_across_methods": {"eV": 0.11, "percent_of_their_mean": 6}, "zero-point_change_eV": 0.03, "rates": {"100 °C": {"prefactor_THz": 5.7, "log10_of_the_rate_per_second": {"r²SCAN": -11.7, "HSE06": -10.5, "DD-PBE0": -10.5, "HISS": -10.3, "HSE06, relaxed": -10.2}, "range_in_decades": 1.5, "H's_rate_over_D's": 1.1}, "250 °C": {"prefactor_THz": 7.0, "log10_of_the_rate_per_second": {"r²SCAN": -4.6, "HSE06": -3.7, "DD-PBE0": -3.7, "HISS": -3.6, "HSE06, relaxed": -3.6}, "range_in_decades": 1.1, "H's_rate_over_D's": 1.1}, "400 °C": {"prefactor_THz": 7.5, "log10_of_the_rate_per_second": {"r²SCAN": -0.7, "HSE06": 0.0, "DD-PBE0": 0.0, "HISS": 0.1, "HSE06, relaxed": 0.1}, "range_in_decades": 0.8, "H's_rate_over_D's": 1.1}}}]}], "note_on_the_runs": "A run of rough relaxations has up to four, with the time of all and the steps of the longest.", "run_times": ["rough r²SCAN relaxations of a search, in our DFT code, 27 runs (154 atoms): 418 to 1,643 s each on 4 vCPUs (AMD EPYC, AMD EPYC 9755, Intel Xeon).", "rough r²SCAN bands, with their saddles and descents, in our DFT code, 75 runs (154 atoms): 108 to 3,817 s each on 4 vCPUs (AMD EPYC, AMD EPYC 9755, Intel Xeon).", "r²SCAN saddle search and single point, in our DFT code, 3 runs (154 atoms): 217 to 490 s each on 8 vCPUs (Intel Xeon).", "single points in HSE06, DD-PBE0, HISS, with the search for lower states, in our DFT code, 6 runs (154 atoms): 40 to 79 s each on one H100.", "HSE06 saddle search and single point, in our DFT code, 3 runs (154 atoms): 27 to 49 s each on one H100.", "r²SCAN relaxation and single point, in our DFT code, 3 runs (154 atoms): 190 to 338 s each on 8 vCPUs (Intel Xeon).", "HSE06 relaxation and single point, in our DFT code, 3 runs (154 atoms): 23 to 38 s each on one H100.", "the whole cell's rough r²SCAN force constants, by finite differences, in our DFT code, 4 runs (154 atoms): 153 to 172 s each on one H100."]}